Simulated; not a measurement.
{"series": "Diffusion of Cr along grain boundaries of Ir (fcc)", "what_changes": "the boundary", "about": "These values are gathered from the members' own records, and the series may have further members that aren't given here. A pair of members is compared in the methods that have both. The methods disagree on it if two put it in opposite orders, each by more than any stated margin, and it's otherwise too close to tell if one is within that margin. Signs are counted likewise. A percentage is null where the mean size is within the margin. Agreement between methods doesn't show that they're right.", "quantities": [{"quantity": "activation energy in the easiest direction, in eV", "methods_and_checks": ["r²SCAN forms and saddles in the DFT code, from a learned potential's search, with the other methods as single points on those structures, scaled to their own lattices. They're at 0 K, with one defect in a small periodic cell. Each activation energy counts from the lowest state in its own cell, so a boundary that binds the mover can have a higher one than the crystal and still carry more. H, B, C, N and O were made to travel only as interstitials. This sort missed its lab check, of activation energies in metals. Differences between guests in one metal were off by 0.41 eV, or 148% of their measured size. Differences between metals' self-diffusion were off by 0.50 eV, or 54% of their measured size. Most guests' measurements are of the triple product, which includes segregation, and were compared with the route's top over the guest in the perfect crystal. The median of three of our higher-energy boundaries stood for a polycrystal. Each was taken in its easiest direction, though a real polycrystal needs the harder ones too."], "members": [{"member": "Σ11 (113)[1-10] symmetric tilt boundary", "r²SCAN": 2.66, "PBEsol": 3.03, "RPBE": 2.54}, {"member": "Σ5 (210)[001] symmetric tilt boundary", "r²SCAN": 2.83, "PBEsol": 2.86, "RPBE": 2.57}, {"member": "Σ5 (310)[001] symmetric tilt boundary", "r²SCAN": 2.17, "PBEsol": 2.2, "RPBE": 1.97}], "agreement": {"margin": 0.05, "PBEsol against r²SCAN": {"on_each_member's_sign": {"agree": 3, "disagree": 0}, "on_each_pair's_order": {"agree": 2, "disagree": 1}, "mean_difference": 0.143, "mean_absolute_difference_as_percent_of_the_mean_size": 5.6, "mean_absolute_difference_in_changes_between_members_as_percent_of_their_mean_size": 51.5}, "RPBE against r²SCAN": {"on_each_member's_sign": {"agree": 3, "disagree": 0}, "on_each_pair's_order": {"agree": 2, "disagree": 0, "too_close_to_tell": 1}, "mean_difference": -0.193, "mean_absolute_difference_as_percent_of_the_mean_size": 7.6, "mean_absolute_difference_in_changes_between_members_as_percent_of_their_mean_size": 21.2}}}, {"quantity": "segregation energy of the lowest state, in eV (negative where it's bound)", "methods_and_checks": ["r²SCAN forms and saddles in the DFT code, from a learned potential's search, with the other methods as single points on those structures, scaled to their own lattices. They're at 0 K, with one defect in a small periodic cell. Each activation energy counts from the lowest state in its own cell, so a boundary that binds the mover can have a higher one than the crystal and still carry more. H, B, C, N and O were made to travel only as interstitials. This sort missed its lab check, of activation energies in metals. Differences between guests in one metal were off by 0.41 eV, or 148% of their measured size. Differences between metals' self-diffusion were off by 0.50 eV, or 54% of their measured size. Most guests' measurements are of the triple product, which includes segregation, and were compared with the route's top over the guest in the perfect crystal. The median of three of our higher-energy boundaries stood for a polycrystal. Each was taken in its easiest direction, though a real polycrystal needs the harder ones too."], "members": [{"member": "Σ11 (113)[1-10] symmetric tilt boundary", "r²SCAN": 0.0, "PBEsol": -0.01, "RPBE": 0.0}, {"member": "Σ5 (210)[001] symmetric tilt boundary", "r²SCAN": -0.04, "PBEsol": -0.05, "RPBE": -0.04}, {"member": "Σ5 (310)[001] symmetric tilt boundary", "r²SCAN": -0.1, "PBEsol": -0.16, "RPBE": -0.13}], "agreement": {"margin": 0.05, "PBEsol against r²SCAN": {"on_each_member's_sign": {"agree": 1, "disagree": 0, "too_close_to_tell": 2}, "on_each_pair's_order": {"agree": 2, "disagree": 0, "too_close_to_tell": 1}, "mean_difference": -0.0267, "mean_absolute_difference_as_percent_of_the_mean_size": null, "mean_absolute_difference_in_changes_between_members_as_percent_of_their_mean_size": 50.0}, "RPBE against r²SCAN": {"on_each_member's_sign": {"agree": 1, "disagree": 0, "too_close_to_tell": 2}, "on_each_pair's_order": {"agree": 2, "disagree": 0, "too_close_to_tell": 1}, "mean_difference": -0.01, "mean_absolute_difference_as_percent_of_the_mean_size": null, "mean_absolute_difference_in_changes_between_members_as_percent_of_their_mean_size": 30.0}}}, {"quantity": "activation energy in the easiest direction less the perfect crystal's, in eV", "methods_and_checks": ["r²SCAN forms and saddles in the DFT code, from a learned potential's search, with the other methods as single points on those structures, scaled to their own lattices. They're at 0 K, with one defect in a small periodic cell. Each activation energy counts from the lowest state in its own cell, so a boundary that binds the mover can have a higher one than the crystal and still carry more. H, B, C, N and O were made to travel only as interstitials. This sort missed its lab check, of activation energies in metals. Differences between guests in one metal were off by 0.41 eV, or 148% of their measured size. Differences between metals' self-diffusion were off by 0.50 eV, or 54% of their measured size. Most guests' measurements are of the triple product, which includes segregation, and were compared with the route's top over the guest in the perfect crystal. The median of three of our higher-energy boundaries stood for a polycrystal. Each was taken in its easiest direction, though a real polycrystal needs the harder ones too."], "members": [{"member": "Σ11 (113)[1-10] symmetric tilt boundary", "r²SCAN": -1.68, "PBEsol": -1.52, "RPBE": -1.47}, {"member": "Σ5 (210)[001] symmetric tilt boundary", "r²SCAN": -1.51, "PBEsol": -1.7, "RPBE": -1.43}, {"member": "Σ5 (310)[001] symmetric tilt boundary", "r²SCAN": -2.17, "PBEsol": -2.35, "RPBE": -2.04}], "agreement": {"margin": 0.05, "PBEsol against r²SCAN": {"on_each_member's_sign": {"agree": 3, "disagree": 0}, "on_each_pair's_order": {"agree": 2, "disagree": 1}, "mean_difference": -0.07, "mean_absolute_difference_as_percent_of_the_mean_size": 9.9, "mean_absolute_difference_in_changes_between_members_as_percent_of_their_mean_size": 53.0}, "RPBE against r²SCAN": {"on_each_member's_sign": {"agree": 3, "disagree": 0}, "on_each_pair's_order": {"agree": 2, "disagree": 0, "too_close_to_tell": 1}, "mean_difference": 0.14, "mean_absolute_difference_as_percent_of_the_mean_size": 7.8, "mean_absolute_difference_in_changes_between_members_as_percent_of_their_mean_size": 19.7}}}, {"quantity": "activation energy of that mover's dilute flux in the easiest direction less the perfect crystal's, in eV (with the segregation energy counted)", "methods_and_checks": ["r²SCAN forms and saddles in the DFT code, from a learned potential's search, with the other methods as single points on those structures, scaled to their own lattices. They're at 0 K, with one defect in a small periodic cell. Each activation energy counts from the lowest state in its own cell, so a boundary that binds the mover can have a higher one than the crystal and still carry more. H, B, C, N and O were made to travel only as interstitials. This sort missed its lab check, of activation energies in metals. Differences between guests in one metal were off by 0.41 eV, or 148% of their measured size. Differences between metals' self-diffusion were off by 0.50 eV, or 54% of their measured size. Most guests' measurements are of the triple product, which includes segregation, and were compared with the route's top over the guest in the perfect crystal. The median of three of our higher-energy boundaries stood for a polycrystal. Each was taken in its easiest direction, though a real polycrystal needs the harder ones too."], "members": [{"member": "Σ11 (113)[1-10] symmetric tilt boundary", "r²SCAN": -1.68, "PBEsol": -1.54, "RPBE": -1.47}, {"member": "Σ5 (210)[001] symmetric tilt boundary", "r²SCAN": -1.55, "PBEsol": -1.76, "RPBE": -1.48}, {"member": "Σ5 (310)[001] symmetric tilt boundary", "r²SCAN": -2.27, "PBEsol": -2.52, "RPBE": -2.16}], "agreement": {"margin": 0.05, "PBEsol against r²SCAN": {"on_each_member's_sign": {"agree": 3, "disagree": 0}, "on_each_pair's_order": {"agree": 2, "disagree": 1}, "mean_difference": -0.107, "mean_absolute_difference_as_percent_of_the_mean_size": 10.9, "mean_absolute_difference_in_changes_between_members_as_percent_of_their_mean_size": 54.2}, "RPBE against r²SCAN": {"on_each_member's_sign": {"agree": 3, "disagree": 0}, "on_each_pair's_order": {"agree": 2, "disagree": 0, "too_close_to_tell": 1}, "mean_difference": 0.13, "mean_absolute_difference_as_percent_of_the_mean_size": 7.1, "mean_absolute_difference_in_changes_between_members_as_percent_of_their_mean_size": 19.4}}}]}